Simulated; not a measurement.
{"subject": "Segregation of Sn to the Σ3 (111)[1-10] symmetric tilt boundary of Ir (fcc)", "series": ["Guests at the Σ3 (111)[1-10] symmetric tilt boundary of Ir (fcc), in which the guest changes", "Sn at the grain boundaries of Ir (fcc), in which the boundary changes", "Sn at the Σ3 (111)[1-10] symmetric tilt boundary of fcc metals, in which the host changes"], "method": "Plane-wave PAW r²SCAN, at a cutoff of 570 eV, with no spin–orbit coupling, zero-point energy or entropy. The periodic cell has 144 sites and one guest for every 0.77 nm² of the boundary, 9.4 Å from its images. Its size is fixed, and its second boundary, whose atoms are held, is 13.3 Å away. The learned potential PET-MAD proposed forms at the boundary from 15 starts. r²SCAN relaxed 2 of those forms, mostly the likeliest to be lowest. The perfect crystal, in a cell of 108 sites, was searched likewise. The starts had the guest both on sites and in holes, and an atom that it replaces goes to the perfect crystal. A guest beside a vacancy wasn't tried, and a large one may lie lower there. Relaxations ran to 0.015 eV/Å, looser than the program's default, on 6 k-points with a Gaussian smearing of 0.25 eV. Each energy is a single point on 30 k-points, at a smearing of 0.15 eV, with a search for lower electronic states, extrapolated to no smearing. In those the program solves a few k-points and interpolates to the rest, which isn't its default, and the search's trials take a coarser mesh. The other cells' meshes are about as dense. The other methods are such single points on r²SCAN's lowest structures, scaled to their own volume of Ir: PBEsol (330 eV, lengths × 0.9959) and RPBE (330 eV, lengths × 1.011). Neighbours are an element's atoms up to 1.25 times as far as its nearest. A segregation energy is a form's energy less that of the guest's lowest form in the perfect crystal, so a negative one means that the boundary binds it. Whether the guest would dissolve or precipitate isn't tested.", "known_errors": "In our tests on 14 cases in metals, twice the area moved the lowest segregation energy by 0.04 eV on average (6% of the mean size, and at most 0.20 eV), and the change in the work of separation by 0.05 eV on average (5% of the mean size, and at most 0.39 eV). Harder searches on other potentials found a form over 0.05 eV lower, in the bulk or at the boundary, in none of 40 random cases, and on the faces in 1 of 40.", "lab_check": "This sort missed its lab check, of segregation energies in metals. Differences between guests' enthalpies in one metal were off by 0.43 eV, or 139% of their measured size. The median of three of our higher-energy boundaries stood for a polycrystal. Ours is the lowest site's energy at 0 K, while a measurement is made hot, and averages over many sites.", "clean_boundary": {"method": "r²SCAN", "crystal": "fcc", "sigma": 3, "disorientation_deg": 60.0, "excess_volume_A": 0.0, "work_of_separation_J_m2": 4.87, "roomiest_hole_radius_A": 1.93, "roomiest_hole_radius_in_the_bulk_A": 1.92, "repeat_in_coincidence_cells": 1, "found_by": "A search of 3,887 trials on interatomic potentials, ranked by the learned PET-MAD, varied the grains' slide, the boundary's number of atoms and its repeat, at the crystal's composition. r²SCAN relaxed the lowest candidates, and this is the lowest of those that ended soundly, or the simplest that ties with it."}, "in_the_perfect_crystal": [{"form": "in place of Ir", "r²SCAN": {"site_without_the_guest": {"neighbours": "12 Ir at a mean 2.72 Å", "Voronoi_volume_A3": 14.2}, "guest_to_neighbours_A": {"Ir": [2.76, 2.76, 2.76, 2.76, 2.76, 2.76, 2.76, 2.76, 2.76, 2.76, 2.76, 2.76]}, "guest_Voronoi_volume_A3": 14.9, "largest_move_of_the_host_A": 0.04, "guest_Bader_charge_e": 1.2}}], "at_the_boundary": [{"form": "in place of Ir, on the plane", "such_places_per_nm2": 15.62, "r²SCAN": {"site_without_the_guest": {"neighbours": "12 Ir at a mean 2.73 Å", "Voronoi_volume_A3": 14.3}, "guest_to_neighbours_A": {"Ir": [2.76, 2.76, 2.76, 2.76, 2.76, 2.76, 2.76, 2.76, 2.76, 2.76, 2.76, 2.77]}, "guest_Voronoi_volume_A3": 14.9, "largest_move_of_the_host_A": 0.04, "guest_Bader_charge_e": 1.18, "segregation_energy_eV": -0.1}}, {"form": "in place of Ir, 2.2 Å from the plane", "such_places_per_nm2": 31.24, "r²SCAN": {"site_without_the_guest": {"neighbours": "12 Ir at a mean 2.72 Å", "Voronoi_volume_A3": 14.2}, "guest_to_neighbours_A": {"Ir": [2.75, 2.75, 2.75, 2.75, 2.75, 2.75, 2.76, 2.76, 2.76, 2.77, 2.78, 2.78]}, "guest_Voronoi_volume_A3": 14.9, "largest_move_of_the_host_A": 0.06, "guest_Bader_charge_e": 1.21, "segregation_energy_eV": -0.1}}], "lowest_form": {"segregation_energy_eV": {"r²SCAN": -0.1, "PBEsol": -0.12, "RPBE": -0.1}, "agreement": "The methods agree on the sign. In r²SCAN, PBEsol and RPBE the boundary binds the guest. They span 0.02 eV, or 17% of the largest."}, "cohesion": {"method": "The cell is parted at the weakest cut that was found for the clean boundary (others may be as weak) by 13 Å of vacuum, with a dipole correction, and relaxed. The change in the work of separation is the guest's energy on the faces less that in its lowest form at the boundary (Rice and Wang's measure), so a positive one strengthens it and a negative one embrittles it. This is ideal brittle parting, with no plasticity, and it matters only as far as the guest gathers there. r²SCAN relaxed 3 of the potential's forms on the faces.", "lab_check": "This sort passed its lab check, of the sign of a guest's effect on cohesion in metals. Most of those measurements are loose, and the size of the change is unchecked.", "with_the_guest_in_its_lowest_form_on_or_just_under_either_face": {"form": "added, 2.2 Å beyond the outermost plane of a face", "r²SCAN": {"guest_to_neighbours_A": {"Ir": [2.69, 2.7, 2.7]}, "largest_move_of_the_host_A": 0.06, "guest_Bader_charge_e": 0.67, "change_in_work_function_eV": -0.46, "segregation_energy_eV": -2.1}, "change_in_work_of_separation_eV_per_guest": {"r²SCAN": -1.99, "PBEsol": -2.03, "RPBE": -2.02}, "at_this_coverage": {"r²SCAN": {"J_m2": -0.42, "percent_of_the_clean_work": -8.5}}, "agreement": "The methods agree on the sign. In r²SCAN, PBEsol and RPBE it lowers the work of separation of the boundary. They span 0.04 eV, or 2% of the largest."}, "with_the_guest_left_where_that_cut_finds_it": {"form": "in place of Ir, 0.5 Å beyond the outermost plane of a face", "r²SCAN": {"site_without_the_guest": {"neighbours": "9 Ir at a mean 2.70 Å"}, "guest_off_that_site_A": 0.49, "guest_to_neighbours_A": {"Ir": [2.81, 2.81, 2.81, 2.81, 2.81, 2.81, 3.08, 3.08, 3.08]}, "largest_move_of_the_host_A": 0.06, "guest_Bader_charge_e": 0.81, "change_in_work_function_eV": -0.26, "segregation_energy_eV": -2.04}, "change_in_work_of_separation_eV_per_guest": {"r²SCAN": -1.93, "PBEsol": -2.02, "RPBE": -1.85}, "at_this_coverage": {"r²SCAN": {"J_m2": -0.4, "percent_of_the_clean_work": -8.3}}, "agreement": "The methods agree on the sign. In r²SCAN, PBEsol and RPBE it lowers the work of this parting, which isn't the easiest. They span 0.17 eV, or 8% of the largest."}}, "structure": {"about": "The lowest form at the boundary, relaxed in r²SCAN, in Å, from the guest outwards. The boundary is normal to z.", "cell": [[8.156, -4.709, 0.0], [8.156, 4.709, 0.0], [0.0, 0.0, 26.646]], "atoms": "Sn 0.00 0.00 0.00; Ir 1.39 -2.38 0.00; Ir 2.76 -0.01 0.00; Ir -2.76 -0.01 0.00; Ir -1.37 2.39 0.00; Ir -1.39 -2.39 0.00; Ir 1.37 2.40 0.00; Ir 0.00 -1.59 -2.26; Ir 0.00 -1.59 2.26; Ir 1.38 0.80 -2.26; Ir 1.38 0.80 2.26; Ir -1.38 0.80 -2.26; Ir -1.38 0.80 2.26; Ir 2.71 -1.57 -2.23; Ir 2.71 -1.57 2.23; Ir -2.72 -1.57 2.23; Ir -2.72 -1.57 -2.23; Ir 0.00 3.14 2.23; Ir 0.00 3.14 -2.23; Ir 0.00 -4.70 0.00; Ir 4.07 2.35 0.00; Ir -4.07 2.35 0.00; Ir 1.36 -0.78 4.45; Ir 1.36 -0.78 -4.45; Ir -1.36 -0.78 -4.44; Ir 0.00 1.57 -4.44; Ir -1.36 -0.78 4.45; Ir 0.00 1.57 4.45; Ir 1.36 -3.92 -2.24; Ir 4.08 0.79 -2.24; Ir 1.36 -3.93 2.24; Ir 4.08 0.79 2.24; Ir -4.08 0.79 2.24; Ir -4.08 0.79 -2.24; Ir -5.44 0.00 0.00; Ir 5.44 0.00 0.00; Ir 0.00 -3.15 -4.46; Ir 0.00 -3.15 4.46; Ir 2.73 1.58 -4.46; Ir 2.73 1.58 4.46; Ir -2.73 1.58 -4.46; Ir -2.73 1.58 4.47; Ir 2.71 -3.14 -4.45; Ir 4.07 -0.78 -4.45; Ir 2.71 -3.14 4.45; Ir 4.07 -0.78 4.45; Ir 5.43 -1.57 -2.24; Ir -2.72 -3.14 -4.45; Ir -2.72 -3.14 4.45; Ir 1.36 3.92 -4.45; Ir 5.43 -1.57 2.24; Ir 1.36 3.92 4.45; Ir -4.08 -0.78 -4.45; Ir -4.08 -0.78 4.45; Ir -5.44 -1.57 2.24; Ir -5.44 -1.57 -2.24; Ir 0.00 0.00 -6.66; Ir 0.00 0.00 6.67; Ir 6.80 0.79 -2.24; Ir 6.80 0.78 2.24; Ir 1.36 -2.35 -6.67; Ir 2.72 0.00 -6.67; Ir -1.36 -2.35 -6.67; Ir 1.36 -2.35 6.67; Ir 2.72 0.00 6.67; Ir 1.36 2.36 -6.67; Ir -2.72 0.00 -6.67; Ir -1.36 2.36 -6.67; Ir -1.36 -2.35 6.67; Ir 1.36 2.36 6.67; Ir -2.72 0.00 6.67; Ir -1.36 2.36 6.67; Ir 6.79 -0.79 -4.45; Ir 6.79 -0.79 4.45; Ir 0.00 -4.71 -6.66; Ir 4.07 2.36 -6.66; Ir 0.00 -4.70 6.66; Ir 4.07 2.36 6.66; Ir 4.08 -2.35 -6.66; Ir 4.08 -2.35 6.66; Ir 5.44 0.00 -6.67; Ir 5.44 0.00 6.67; Ir -5.44 0.00 -6.67; Ir -5.44 0.00 6.67; Ir 0.00 -1.57 -8.89; Ir 1.36 0.79 -8.89; Ir -1.36 0.79 -8.89; Ir 0.00 -1.57 8.89; Ir 1.36 0.79 8.89; Ir -1.36 0.79 8.89; Ir 2.72 -1.57 -8.89; Ir 2.72 -1.57 8.89; Ir -2.72 -1.57 -8.89; Ir 0.00 3.14 -8.89; Ir -2.72 -1.57 8.89; Ir 0.00 3.14 8.89; Ir 1.36 -3.92 -8.89; Ir 4.08 0.79 -8.89; Ir 1.36 -3.92 8.89; Ir 4.08 0.79 8.89; Ir -4.08 0.79 -8.89; Ir -4.08 0.79 8.89; Ir 5.43 -1.57 -8.89; Ir 5.43 -1.57 8.89; Ir -5.44 -1.57 -8.89; Ir -5.44 -1.57 8.89; Ir 1.36 -0.78 -11.10; Ir -1.36 -0.78 -11.10; Ir 0.00 1.57 -11.10; Ir 1.35 -0.78 11.10; Ir -1.36 -0.78 11.10; Ir 0.00 1.57 11.10; Ir 6.79 0.79 -8.89; Ir 6.80 0.79 8.89; Ir 0.00 -3.14 -11.10; Ir 2.72 1.57 -11.10; Ir -2.72 1.57 -11.10; Ir 0.00 -3.14 11.10; Ir 2.71 1.57 11.10; Ir -2.72 1.57 11.10; Ir 2.72 -3.14 -11.09; Ir 4.08 -0.78 -11.09; Ir 4.07 -0.78 11.10; Ir 2.71 -3.14 11.10; Ir -2.72 -3.14 -11.10; Ir 1.36 3.93 -11.10; Ir -4.08 -0.78 -11.10; Ir -2.72 -3.14 11.10; Ir -4.08 -0.78 11.10; Ir 6.79 -0.78 -11.10; Ir 6.79 -0.78 11.10; Ir -6.80 -0.78 11.10; Ir 0.00 0.00 -13.32; Ir 1.36 -2.35 -13.32; Ir 2.72 0.00 -13.32; Ir -1.36 -2.35 -13.32; Ir 1.36 2.36 -13.32; Ir -2.72 0.00 -13.32; Ir -1.36 2.36 -13.32; Ir 4.07 -2.35 -13.32; Ir 0.00 -4.71 -13.32; Ir -4.08 -2.35 -13.32; Ir 5.43 0.00 -13.32; Ir -5.44 0.00 -13.32"}, "run_times": ["relaxations with the learned potential PET-MAD, which propose the guest's sites, 3 runs (108 to 144 atoms): 77 to 210 s each on 16 vCPUs (AMD EPYC, Intel Xeon).", "r²SCAN relaxation, 4 runs (108 to 109 atoms): 135 to 629 s each on 8 vCPUs (AMD EPYC, Intel Xeon).", "r²SCAN single point, with a search for lower electronic states, in the DFT code, 2 runs (108 to 144 atoms): 302 to 1,746 s each on 16 vCPUs (AMD EPYC).", "r²SCAN single point, with a search for lower electronic states, in the DFT code, 2 runs (108 to 144 atoms): 38 to 113 s each on one H200.", "PBEsol stresses of the perfect crystal, for its lattice, in the DFT code (1 atoms): 5 s on 16 vCPUs (AMD EPYC).", "PBEsol single point, with a search for lower electronic states, in the DFT code, 2 runs (108 atoms): 139 to 190 s each on 8 vCPUs (AMD EPYC).", "RPBE stresses of the perfect crystal, for its lattice, in the DFT code (1 atoms): 5 s on 16 vCPUs (AMD EPYC).", "RPBE single point, with a search for lower electronic states, in the DFT code, 2 runs (108 atoms): 145 to 203 s each on 8 vCPUs (AMD EPYC).", "r²SCAN relaxation, 8 runs (144 to 145 atoms): 201 to 1,051 s each on 16 vCPUs (AMD EPYC, AMD EPYC 9755, Intel Xeon).", "r²SCAN single point, with a search for lower electronic states, in the DFT code, 5 runs (144 to 145 atoms): 71 to 158 s each on one H100.", "PBEsol single point, with a search for lower electronic states, in the DFT code, 3 runs (144 to 145 atoms): 25 to 38 s each on one H100.", "PBEsol single point, with a search for lower electronic states, in the DFT code, 2 runs (144 atoms): 25 to 39 s each on one H200.", "RPBE single point, with a search for lower electronic states, in the DFT code, 3 runs (144 to 145 atoms): 27 to 43 s each on one H100.", "RPBE single point, with a search for lower electronic states, in the DFT code, 2 runs (144 atoms): 25 to 37 s each on one H200.", "r²SCAN relaxation (144 atoms): 18 s on one H100."]}